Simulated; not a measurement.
{"formula": "RaHgAs2O7", "space_group": "P-1", "property": "orbital make-up of the electronic states", "method": {"name": "r²SCAN, with Löwdin's projections of the states", "program": "our DFT code", "known_error": "In our tests on 61 crystals, our DFT code and VASP agreed within 0.05 eV on a centre and 1 point on a share nine times in ten, but another choice of orbitals often changes a share by 10 to 60% of itself, and typically moves a centre by 0.1 eV, or by 0.3 for an early metal's d and 0.7 for a metal's p."}, "notes": ["Our DFT code projects the states on free atoms' orbitals, made orthogonal by Löwdin's method, and our own script averages over energy, so counts and shares are approximate.", "A shell's centre is the mean energy of the middle 80% of its filled states, over all its element's atoms, and its marks are the means around their 10% and 90% points. Its count includes its share of the bonds, so a formally empty shell has one too.", "What a shell has below the lowest energy that is counted, as in the 2s bands of N, O and F, is left out, so its count can be short.", "Energies are from the valence-band top, and states are counted down to −12 eV, or −17 for Hg 5d and As 4s. A shell may have gaps between its marks, so its centre is a mean and needn't be a level. Weight in a distant band can pull a mark far out, and the centre too.", "The shares of the highest filled and the lowest empty state are means over any states that are degenerate with them. Those within 0.3 eV can differ, since a flatter band nearby can outweigh that state.", "The empty d shell of Ra is projected on for the shares, and not for the counts.", "The d shell of Ra is wide enough to take in part of the neighbours' states, so its weight in the filled states can be too high.", "These states are calculated without spin–orbit coupling, which would split Hg 5d.", "The remaining notes are on the crystal's structure and ground state.", "Nearly all the compounds of Ra from which the hull is built are copies of like elements' compounds, so a missing competing phase is likelier than usual.", "The gap in r²SCAN is typically 20 to 30% too narrow, by our tests."], "caution": "Some of these results are doubtful; see the notes after them.", "values": {"filled_shells": {"Hg 5d": {"electrons_per_atom": 9.9, "centre_eV": -4.79, "lower_mark_eV": -6.0, "upper_mark_eV": -2.5}, "As 4s": {"electrons_per_atom": 0.5, "centre_eV": -8.82, "lower_mark_eV": -10.0, "upper_mark_eV": -5.9}, "As 4p": {"electrons_per_atom": 1.2, "centre_eV": -4.91, "lower_mark_eV": -7.8, "upper_mark_eV": -2.6}, "O 2p": {"electrons_per_atom": 5.0, "centre_eV": -2.68, "lower_mark_eV": -6.5, "upper_mark_eV": -0.9}}, "shares_within_0.3_eV_of_the_valence_band_top_percent": {"O 2p": 75, "Hg 5d": 20, "the rest": 4}, "shares_within_0.3_eV_of_the_conduction_band_bottom_percent": {"O 2p": 19, "As 4s": 8, "Hg 5d": 3, "As 4p": 1, "the rest": 69}, "shares_of_the_highest_filled_state_percent": {"O 2p": 76, "Hg 5d": 20, "the rest": 4}, "shares_of_the_lowest_empty_state_percent": {"O 2p": 16, "As 4s": 8, "Hg 5d": 3, "As 4p": 1, "the rest": 72}}, "structure": {"cell": {"a": 5.858, "b": 7.487, "c": 8.072, "alpha": 102.54, "beta": 91.9, "gamma": 92.61}, "sites": [["Ra", "2i", 0.2337, 0.2597, 0.4282], ["Hg", "2i", 0.2203, 0.1571, 0.8991], ["As", "2i", 0.2775, 0.6651, 0.8943], ["As", "2i", 0.2691, 0.7617, 0.2973], ["O", "2i", 0.0769, 0.8146, 0.8781], ["O", "2i", 0.0339, 0.889, 0.311], ["O", "2i", 0.2423, 0.4626, 0.7635], ["O", "2i", 0.2557, 0.6098, 0.097], ["O", "2i", 0.2669, 0.6368, 0.444], ["O", "2i", 0.5008, 0.0941, 0.6845], ["O", "2i", 0.4605, 0.2311, 0.1132]], "relaxed_in": "r²SCAN", "starting_structure": "a guess, made by putting other elements into another crystal's structure, with its cell estimated from like compounds, by learned potentials and a fit to DFT's volumes"}, "ground_state": {"method": "r²SCAN", "program": "our DFT code", "energy_above_hull_meV_per_atom": 0, "magnetic_order": "none"}, "notes_on_the_results": {"notes": ["The rest of the states lies in shells that aren't named, such as most elements' outer s, or in no orbital, as between the atoms. At the conduction-band bottom it is so large that the named shells are a poor description. Most metals' empty p shells aren't projected on, so their neighbours' counts and shares take in part of that weight.", "The remaining notes are on the crystal's structure and ground state.", "The crystal's relaxation moved far from the starting structure."]}, "run_times": {"this_property": ["Our DFT code, r²SCAN single point with density of states, 2 runs (22 atoms, 80 k-points, 560-point k-mesh for the density of states): 2.2 to 7.0 min each on 16 vCPUs (Intel Xeon).", "Of these, the runs added for the analysis of the shells (methods run: r²SCAN) used 35 vCPU-minutes.", "Of these, the runs added for the analysis of the band edges (methods run: r²SCAN) used 1.9 vCPU-hours.", "A calculation may also rest on runs that weren't added for it."]}}